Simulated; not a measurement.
{"formula": "Ba3YMnS6", "space_group": "R-3c", "property": "lattice thermal conductivity", "of": {"temperature_K": 300}, "method": {"name": "harmonic phonons by finite displacements in r²SCAN+rVV10", "program": "Our DFT code for the forces and phonopy 4.13 for the interpolation, with our own scripts for the force constants and sums", "known_error": "In our tests of r²SCAN, 11 of 136 crystals with a measured structure had an imaginary mode, and in 7 crystals whose lowest mode was at 20i to 73i cm⁻¹, VASP's lay within 9 cm⁻¹ of it."}, "notes": ["The electrons are smeared by 0.15 eV, which weakens any anomaly that comes from the Fermi surface.", "The k-points can move a metal's low modes far: in our tests a denser mesh raised one by half in one metal, and made a large imaginary one real in another.", "Wavevectors q are in the reciprocal axes of the conventional cell.", "The remaining notes are on the crystal's structure and ground state.", "Without a U, r²SCAN+rVV10 can turn an insulating sulfide or selenide with moments into a metal, as r²SCAN did GaV₄S₈ in our tests, though most such metals had no gap in HSE06 either.", "r²SCAN+rVV10 can give a metal moments that are too large, or that the real one lacks, and can choose the wrong order."], "caution": "Some of these results are doubtful; see the notes after them.", "values": {"conductivity_W_per_m_K": null}, "structure": {"cell": {"a": 11.977, "c": 13.544}, "sites": [["Ba", "18e", 0.379, 0, 0.25], ["Y", "6a", 0, 0, 0.25], ["Mn", "6b", 0, 0, 0], ["S", "36f", 0.0275, 0.1787, 0.3873]], "relaxed_in": "r²SCAN+rVV10", "starting_structure": "a guess, made by putting other elements into another crystal's structure, and relaxing or resizing it with learned potentials"}, "ground_state": {"method": "r²SCAN+rVV10", "program": "our DFT code", "energy_above_hull_meV_per_atom": 0, "magnetic_order": "ferromagnetic"}, "notes_on_the_results": {"notes": ["No conductivity was calculated, since the Boltzmann equation needs every phonon to be real.", "The imaginary modes weren't calculated again with more k-points, although too few can make one where the bands are steep.", "There are imaginary modes at 3 of the 4 wavevectors that were calculated. The lowest calculated mode is 141i cm⁻¹ at q = (0, 1/2, 1). It has 94% of its kinetic energy on S. S moves furthest. So in r²SCAN the crystal would distort at 0 K, but that functional can invent such a mode in a magnetic metal. In our test it gave a stable ferromagnet (hcp Co) a mode of about 250i cm⁻¹ in two codes, where PBEsol has a real one at 266 cm⁻¹.", "The remaining notes are on the crystal's structure and ground state.", "The Mn ions lie on a symmetry axis and, by a rough count from the net moment, may have their d level partly filled. Uniform strains that split it led to no clearly lower state, but no run started from a Jahn–Teller distortion that alternates from ion to ion. So r²SCAN+rVV10 could have missed a gap that needs such a distortion, or an order of the orbitals or charges.", "The ground state's Fermi level lies about 0.3 eV above a gap of about 0.7 eV, with 2 electrons between them for every 22 atoms, and about 0.3 eV below a gap of about 0.9 eV, with 2 holes between them for every 22 atoms."]}, "run_times": {"this_property": ["Our DFT code, r²SCAN+rVV10 single point, 57 runs (spin-polarised): from 28 s (22 atoms, 128 k-points) to 5.0 min (44 atoms, 4×4×4 k-mesh) on 16 vCPUs, summing to 2.3 h.", "phonopy, phonon spectrum and thermal properties from given force constants (22 atoms): 2 s on 4 vCPUs (AMD EPYC).", "phonopy, phonon density of states from given force constants (22 atoms): 1 s on 4 vCPUs (AMD EPYC).", "Together these used 37 vCPU-hours."]}}